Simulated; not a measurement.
{"formula": "BaRhF6", "space_group": "R-3", "property": "magnetic ground state among collinear orders", "method": {"name": "r²SCAN", "program": "dft", "known_error": "On insulators without a U in our tests, it told rightly whether a magnet has a net moment or is an antiferromagnet in 124 of 135, missed measured ordered moments by 0.4 μB on average, and gave an order to 9 of 22 that really have none. Its competing phases and elements may have used one too. Put on one zero, their energies agreed within 0.13 meV per atom in nine of ten, but about one magnetic run in fifty ended in another state."}, "notes": ["The moments are spins alone, and a site's is that within a sphere whose radius is about 0.4 of its atom's shortest bond. That holds only a third to three quarters of a 4d or 5d ion's spin."], "caution": "Some of these results are doubtful; see the notes after them.", "values": {"magnetic_order": "ferromagnetic", "kind_of_order_is_decided_in_this_method": false, "net_moment_μB_per_formula_unit": 1.0, "magnetisation_T": 0.1, "site_moments_μB": {"Rh": 0.58, "F": [0.06, -0.01]}, "list_of_orders_from_another_structure_or_filling": [{"order": "parallel spins", "energy_meV_per_magnetic_atom": 0}, {"order": "spins opposed in none of the Rh–Rh pairs at 4.79 Å, none at 4.92 Å and all at 4.96 Å", "energy_meV_per_magnetic_atom": 0.2}, {"order": "spins opposed in none of the Rh–Rh pairs at 4.79 Å, all at 4.92 Å and none at 4.96 Å", "energy_meV_per_magnetic_atom": 0.6}, {"order": "spins opposed in all of the Rh–Rh pairs at 4.79 Å, none at 4.92 Å and none at 4.96 Å", "energy_meV_per_magnetic_atom": 0.7}]}, "structure": {"cell": {"a": 7.378, "c": 7.194}, "sites": [["Ba", "3a", 0, 0, 0], ["Rh", "3b", 0, 0, 0.5], ["F", "18f", 0.0694, 0.2315, 0.6629]], "relaxed_in": "r²SCAN", "starting_structure": "a guess, made by putting other elements into another crystal's structure, and relaxing or resizing it with learned potentials"}, "ground_state": {"method": "r²SCAN", "program": "dft", "energy_above_hull_meV_per_atom": 0}, "notes_on_the_results": {"notes": ["By their coarse meshes of k-points, the list's energies can be several meV off.", "The runs in the list of orders had another structure, spin state or filling of the orbitals than the ground state, so their energies don't measure the coupling of its spins.", "The magnetic order is undecided, since the lowest states are too close to rank with confidence. One of them has opposed spins and no net moment, and the values are for another.", "This is the lowest state found from 16 collinear starts. The list's distances and energies, per Rh, are from rougher runs with fewer k-points, on one structure close to the final one. With the two compared states relaxed and with the full k-points, the best other state lies 0.2 meV per Rh higher. In the rougher runs, an opposed order at +1.5 meV per Rh has a gap in r²SCAN that is 0.07 eV wider than parallel spins'. The list leaves out further states, from +1.5 up.", "Parallel spins gain 109 meV per Rh on leaving the crystal's symmetry, under which the electrons share a degenerate level's orbitals equally. That comes from filling some of those orbitals rather than others, together with the distortion, and mostly from the filling if the atoms hardly move.", "A distortion to a lower symmetry strains the crystal by up to 2.1% and shifts atoms by up to 0.02 Å, which is averaged out in the structure that is given. Before that averaging, Rh has 6 F (4 at 1.90 and 2 at 1.95 Å).", "Without a U, the gap in r²SCAN of a compound with moments on an open d shell can be several times too narrow.", "The ground state leaves out spin–orbit coupling, which is strong on Rh, and can change or remove the moments, and with them the order and any gap."]}}